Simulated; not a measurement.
{"formula": "Y2Sc2Si2O", "space_group": "I4/mmm", "property": "orbital make-up of the electronic states", "method": {"name": "r²SCAN, with Löwdin's projections of the states", "program": "our DFT code", "known_error": "In our tests on 61 crystals, our DFT code and VASP agreed within 0.05 eV on a centre and 1 point on a share nine times in ten, but another choice of orbitals often changes a share by 10 to 60% of itself, and typically moves a centre by 0.1 eV, or by 0.3 for an early metal's d and 0.7 for a metal's p."}, "notes": ["Our DFT code projects the states on free atoms' orbitals, made orthogonal by Löwdin's method, and our own script averages over energy, so counts and shares are approximate.", "A shell's centre is the mean energy of the middle 80% of its filled states, over all its element's atoms, and its marks are the means around their 10% and 90% points. Its count includes its share of the bonds, so a formally empty shell has one too.", "What a shell has below the lowest energy that is counted, as in the 2s bands of N, O and F, is left out, so its count can be short.", "Energies are from the Fermi level, and states are counted down to −12 eV. A shell may have gaps between its marks, so its centre is a mean and needn't be a level. Weight in a distant band can pull a mark far out, and the centre too.", "Densities of states are of both spins, and are converged to about 5%, except beside narrow peaks and in dips. Those at the Fermi level are averaged over about 0.1 eV, so beside a steep edge they take in its tail.", "The rest of the states lies in shells that aren't named, such as most elements' outer s, or in no orbital, as between the atoms. Most metals' empty p shells aren't projected on, so their neighbours' counts and shares take in part of that weight.", "The d shells of Y and Sc are wide enough to take in part of the neighbours' states, so their weight in the filled states and at the Fermi level can be too high.", "The remaining notes are on the crystal's structure and ground state.", "r²SCAN can give a metal moments that are too large, or that the real one lacks, and can choose the wrong order."], "values": {"filled_shells": {"Y 4d": {"electrons_per_atom": 2.0, "centre_eV": -2.32, "lower_mark_eV": -6.8, "upper_mark_eV": -0.4}, "Sc 3d": {"electrons_per_atom": 1.8, "centre_eV": -3.08, "lower_mark_eV": -7.4, "upper_mark_eV": -0.3}, "Si 3p": {"electrons_per_atom": 3.4, "centre_eV": -2.43, "lower_mark_eV": -3.7, "upper_mark_eV": -1.4}, "O 2p": {"electrons_per_atom": 4.9, "centre_eV": -6.71, "lower_mark_eV": -7.6, "upper_mark_eV": -5.9}}, "states_at_the_fermi_level_per_eV_per_atom": 0.37, "mean_states_per_eV_per_atom_in_ranges_from_the_fermi_level": {"−1.5 to 0 eV": 0.29, "−0.3 to 0 eV": 0.31, "0 to 0.3 eV": 0.71, "0 to 1.5 eV": 0.71}, "shares_at_the_fermi_level_percent": {"Sc 3d": 43, "Y 4d": 38, "Si 3p": 12, "O 2p": 1, "the rest": 6}, "states_at_the_fermi_level_per_eV_per_atom_of_its_element": {"Y 4d": 0.5, "Sc 3d": 0.56, "Si 3p": 0.15, "O 2p": 0.033}}, "structure": {"cell": {"a": 4.211, "c": 15.444}, "sites": [["Y", "4e", 0, 0, 0.1741], ["Sc", "4c", 0, 0.5, 0], ["Si", "4e", 0, 0, 0.3708], ["O", "2a", 0, 0, 0]], "relaxed_in": "r²SCAN", "starting_structure": "a guess, made by putting other elements into another crystal's structure, and relaxing or resizing it with learned potentials"}, "ground_state": {"method": "r²SCAN", "program": "our DFT code", "energy_above_hull_meV_per_atom": 0, "magnetic_order": "ferromagnetic"}, "notes_on_the_results": {"notes": ["Within 1.5 eV of the Fermi level the density of states, per eV and atom and averaged over about 0.1 eV, is highest (0.92) at +0.25 eV. Within 1.5 eV of the Fermi level it is lowest (0.16) at −0.90 eV."]}, "run_times": {"this_property": ["Our DFT code, r²SCAN single point with density of states (7 atoms, 9×9×9 k-mesh, 16×16×16 k-mesh for the density of states, spin-polarised): 34 s on 16 vCPUs (AMD EPYC)."]}}